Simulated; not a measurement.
{"material": "P-4m2 AlInAs₂(100) [zincblende (110)] on Pnma AgTe(100)", "family": "junctions of semiconductors and insulators", "design": {"substrate": "AgTe", "film": "AlInAs2", "fit": 1}, "method": "Our DFT code. r²SCAN+rVV10 with PAW at 480 eV and a dipole correction, on two stoichiometric slabs that meet at one interface, in vacuum. A metal's slab is about 12 Å thick, and another's about 18 to 22 Å, or less in the densest crystals. The learned potential PET-MAD, with D3, thins the strained film, relaxes each slab's far face, and searches the placings of a few stored endings. It moves a magnetic metal, and some other magnets, only as a whole, and those thin as a usual metal does. For up to three pairs of endings, DFT then relaxes up to 6 Å on each side of the interface, with the rest of the film rigid, and the same atoms of each slab alone. The values are those of the pair with the highest work of separation less the cost of its two cuts, which is the potential's less what the bare slabs gain in DFT. Band edges are the unstrained bulk crystals' in HSE06, plus spin–orbit shifts from r²SCAN in VASP where an element is as heavy as Cu (in a magnet, only with Se, Br, Te or I). They are lined up by the atoms' potentials in each slab's middle, and followed to the interface along any field there. Where a metal's carriers enter r²SCAN's own bands, they are read just behind the relaxed atoms. The crystals were relaxed once beforehand in VASP's r²SCAN+rVV10, and PET-MAD ranked their faces.", "check_against_measurements": {"summary": "The valence offsets were compared with published measurements on 103 pairs, whatever face was measured, and the conduction offsets on 40, many of them derived from measured gaps. They were 0.91 and 0.93 eV off (root mean square). Half of the valence offsets were within 0.38 eV, but 19 missed by over 1 eV, and the worst by 3.9 eV. Sorted afterwards, those with a face that is said to be made neutral by a partly filled plane, or with a warning of a field, did no better than predicting no change, and those with a gap of over 6 eV were about 1.2 eV off. The work and the dipole are unchecked. About a fifth of the library was added after this comparison: most of its magnets, ordered alloys and semimetals, every crystal of over 24 atoms, and those with Pr, Nd or a noble gas.", "properties": {"valence offset": {"bar": "missed, with a mean error in a change of 0.92 eV, against a bar of 0.35 and 1.76 for predicting no change", "least_change_taken_as_resolved": "0.95 eV"}, "conduction offset": {"bar": "missed, with a mean error in a change of 0.70 eV, against a bar of 0.35 and 1.42 for predicting no change", "least_change_taken_as_resolved": "0.95 eV"}}}, "no_result": "The band edges of bulk AgTe couldn't be calculated, so no DFT was run on the interface. The electrons did not reach self-consistency.", "run_times": ["r²SCAN+rVV10 potentials and edges of a bulk crystal in our DFT code, 2 runs (4 to 32 atoms): 4 to 20 s each on 16 vCPUs (AMD EPYC).", "HSE06 band edges of a bulk crystal in our DFT code (32 atoms): 47 s on 60 vCPUs (Intel Xeon).", "HSE06 band edges of a bulk crystal in our DFT code (4 atoms): 7 s on 16 vCPUs (AMD EPYC).", "structure search with the learned potential PET-MAD and D3 (264 atoms): 836 s on 16 vCPUs (AMD EPYC)."]}